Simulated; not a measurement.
{"reaction": "TiHCl3 + H2 → TiH2Cl2 + HCl", "what": "Hydrogenolysis in the gas: one H of H2 takes the place of Cl on Ti, and that leaves with the other.", "about": "One reaction of two uncharged molecules in the gas. The first is a precursor for atomic layer or chemical vapour deposition, a fragment of one or the product of its earlier exchanges, and the other a co-reactant, etchant, by-product or radical that it may meet. Such reactions run where doses overlap, and are only analogues of those on a surface. The reaction was listed by rule, so the same pair may react faster in another way, and its molecules may never have been made. Each is taken as a monomer, though some, such as BH3 and many of Al's, dimerise. Formulas show which atoms are joined, and no multiple bonds.", "method": {"program": "PySCF 2.15.1, in Gaussian basis sets with density fitting. Elements beyond Kr have scalar-relativistic core potentials, and lighter ones no relativity.", "search": "The learned potential OrbMol-v2 searched each molecule's shapes, conformers and spins. It sought the path from random guesses with the bonds half made, and by drawing the free molecules together, and followed each saddle down on both sides. Isomers of one complex are taken to interconvert freely.", "structures": "The lowest few forms of each molecule and the lowest path's saddles were relaxed in ωB97X-D3(BJ), in def2-TZVP with def2-SVP on C and H. So were that path's intermediates, and the reactants' complex and the deepest one where the potential binds them by over 34 kJ/mol, in one whole spin. That functional also gave the harmonic vibrations (by finite differences), the dipoles, the Mayer bond orders and the Hirshfeld charges, whose free atoms are spherical, spin-restricted Hartree–Fock ones.", "energies": "Single points on those structures in def2-TZVPD, with no counterpoise correction. ωB97M-V is the main method, and each molecule has the spin that is lowest in it. Open shells are unrestricted, and so is a singlet saddle, pair's complex or molecule with a partly filled d shell, where ωB97X-D3(BJ) finds that lower. Those states were tested for stability only in that functional, from which the others start. The d⁰ molecules of Cr, Ru and Os were tested too, unless a doubt says otherwise, but are taken as open shells only where all four functionals prefer that by 8 kJ/mol or more, since exact exchange favours it. Other singlet molecules are restricted and untested. r²SCAN has no exact exchange, and usually puts barriers too low. Spin–orbit coupling is left out, but for the levels of free O, OH and halogen atoms, which are from separate first-order PBE0 runs in our DFT code.", "CCSD(T)": "On restricted Hartree–Fock orbitals with a frozen core, in def2-TZVPP, plus MP2's change on going to def2-QZVPP. It isn't extrapolated to a complete basis. Transition metals' outer s and p shells, and the d shells of Ga to Br and In to I, are correlated in these valence bases with no counterpoise correction, which overbinds their saddles and complexes (by up to 26 kJ/mol, or 39%, in a few tests in MP2).", "thermal_terms": "Ideal gases at 1 bar, of rigid rotors with unscaled harmonic vibrations, each in one conformer. The entropy of modes under about 100 cm⁻¹ is damped by Grimme's formula. All the methods share these terms.", "rates": "Transition-state theory from the free reactants over each saddle, with Eckart's tunnelling. That is in series with their meeting, as hard spheres 5 Å across, and with the products' parting, by detailed balance with such a meeting (or for a single product, with its falling apart at kT/h). They're forward rates, in the limit of high pressure, with any complex in a steady state. An error of 10 kJ/mol changes one eightfold at 300 °C. The shared entropies' error can be tenfold too, and isn't in the spread."}, "known_errors": ["Against measurements on small molecules, ωB97M-V missed three of our five marks. Its reaction enthalpies are off by 7 kJ/mol on average (8%) in 27 cases with no transition metal, which passed, and by 20 (24%) in 14 with one, which missed. Its 16 rates of abstraction are off threefold on average, which passed. Its 12 other rates are off twentyfold, and their changes between like cases by 106%, which missed. The worst are its only two of transition metals: Ti(NMe2)4 with NH3 is ten million times too slow, for no known reason, and Fe(CO)4 with H2, which changes spin, 20,000 times too fast. Its 20 activation energies are off by 7 kJ/mol (42%), which missed. In that order CCSD(T), which lacks that Ti case, is off by 6%, 16%, elevenfold, eightfold and 21%. Four more cases have no calculated rate. Nearly all the rates are of silanes and germanes, and none is of Mo, W, Ru, Rh or Ir, nor of an exchange between centres, a silylation, an addition to an oxo or a transfer of O.", "In 47 random cases with a rate, most of them small, a separate search from other random starts gave one over ten times higher in 1 (2%), by 300,000 times, and over ten times lower in 2.", "DFT refines only the potential's lowest saddle for a stage, unless that fails. "], "molecules": {"TiHCl3": {"spin": "singlet", "reacting_bonds": ["Ti–Cl 2.16 Å, order 1.17"], "dipole_D": 0.0, "symmetry_number": 3}, "H2": {"spin": "singlet", "reacting_bonds": ["H–H 0.76 Å, order 1.00"], "dipole_D": 0.0, "symmetry_number": 2}, "TiH2Cl2": {"spin": "singlet", "reacting_bonds": ["Ti–H 1.67 Å, order 0.97"], "dipole_D": 0.38, "symmetry_number": 2}, "HCl": {"spin": "singlet", "reacting_bonds": ["H–Cl 1.28 Å, order 0.99"], "dipole_D": 1.26, "symmetry_number": 1}}, "reaction_enthalpy_at_298_K_kJ_mol": {"ωB97M-V": 175.7, "PW6B95-D3(BJ)": 187.7, "PBE0-D3(BJ)": 185.2, "r²SCAN-D4": 200.4, "CCSD(T)": 190.1, "range": "24.7 kJ/mol, 13% of their mean size", "signs": "agree"}, "of_which_zero_point_kJ_mol": 2.4, "reaction_entropy_at_298_K_J_mol_K": 29.5, "ωB97M-V_reaction_free_energy_at_1_bar_kJ_mol": {"100 °C": 164.5, "200 °C": 161.5, "300 °C": 158.6, "400 °C": 155.8}, "paths": [{"whole_spin": "singlet", "tries": 64, "path": "The lowest found. A lower one may exist.", "stages": [{"no_barrier": "On the potential the free products can fall together into the reactants' complex with no barrier. ωB97X-D3(BJ) single points at 20 places on that approach, from +0 to -193 kJ/mol over those molecules in their lowest spins, show none over 4 kJ/mol, though one between two of them wouldn't show, and that functional and basis tend to bind more than ωB97M-V does."}], "lowest_complexes_found": [{"what": "the products' complex", "enthalpy_over_the_free_reactants_at_298_K_kJ_mol": {"ωB97M-V": 146.8, "PW6B95-D3(BJ)": 161.7, "PBE0-D3(BJ)": 154.6, "r²SCAN-D4": 175.8, "range": "29.0 kJ/mol, 18% of their mean size", "signs": "agree"}, "entropy_at_298_K_J_mol_K": -93.7, "parting": ["Ti–Cl 2.53 Å, order 0.41", "H–H 3.69 Å, order 0.00"], "forming": ["Ti–H 1.66 Å, order 0.85", "H–Cl 1.29 Å, order 0.94"], "charge_on_the_first_reactants_atoms_e": -0.07}]}], "rates": {"no_saddle": "The methods enter only by the reaction's free energy, so their agreement says nothing of the rate's error.", "°C": [100, 200, 300, 400], "log10_rate_constant_cm3_per_molecule_and_s": {"ωB97M-V": [-32.4, -27.2, -23.7, -21.3], "PW6B95-D3(BJ)": [-34.1, -28.5, -24.8, -22.3], "PBE0-D3(BJ)": [-33.7, -28.2, -24.6, -22.1], "r²SCAN-D4": [-35.9, -29.9, -26.0, -23.3], "CCSD(T)": [-34.4, -28.8, -25.1, -22.5], "range": [3.5, 2.7, 2.3, 2.0]}, "ωB97M-V_log10_chance_per_collision": [-23.6, -18.4, -15.0, -12.7], "ωB97M-V_limited_at_300_°C_by": "the products' parting, so this is only a ceiling, and the need to line up can make the real rate far lower"}, "run_times": ["search over shapes, conformers and spins, with the learned potential OrbMol-v2, 4 runs (2 to 5 atoms): 10 to 32 s each on 4 vCPUs (AMD EPYC, Intel Xeon).", "ωB97X-D3(BJ) relaxations and vibrations, and single points in four functionals, in PySCF (5 atoms): 83 s on 8 vCPUs (AMD EPYC).", "ωB97X-D3(BJ) relaxations and vibrations, and single points in four functionals, in PySCF, 3 runs (2 to 5 atoms): 8 to 83 s each on 4 vCPUs (AMD EPYC, Intel Xeon).", "search for a reaction's path, with the learned potential OrbMol-v2 (7 atoms): 165 s on 16 vCPUs (AMD EPYC).", "ωB97X-D3(BJ) single points along a path, in PySCF (7 atoms): 135 s on 8 vCPUs (Intel Xeon).", "ωB97X-D3(BJ) relaxation of a complex, its vibrations, and single points in four functionals, in PySCF (7 atoms): 168 s on 8 vCPUs (Intel Xeon).", "CCSD(T) in a triple-zeta basis, and MP2 in that and a quadruple-zeta one, in PySCF (5 atoms): 206 s on 8 vCPUs (Intel Xeon).", "CCSD(T) in a triple-zeta basis, and MP2 in that and a quadruple-zeta one, in PySCF, 3 runs (2 to 5 atoms): 4 to 156 s each on 4 vCPUs (AMD EPYC)."]}